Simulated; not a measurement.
{"series": "Adsorption of HfCp2Me2 on metals with adsorbed O", "what_changes": "the metal, with its usual cover of O", "about": "These values are gathered from the members' own records, and the series may have further members that aren't given here. A pair of members is compared in the methods that have both. The methods disagree on it if two put it in opposite orders, each by more than any stated margin, and it's otherwise too close to tell if one is within that margin. Signs are counted likewise. A percentage is null where the mean size is within the margin. Agreement between methods doesn't show that they're right.", "quantities": [{"quantity": "adsorption energy, in eV", "methods_and_checks": ["Plane-wave PAW DFT, with one adsorbate in a periodic slab's cell. A learned potential proposed the poses, r²SCAN+rVV10 relaxed the best, and the other functionals took its lowest structure, which they relaxed again on metals and left as it was elsewhere, so another form may be lower in them. Each value is for the lowest structure found in which the adsorbate stays whole, counted from the clean slab and the free adsorbate, and is negative for binding. A member that reacted in every start, or in effect in its lowest structure, is missing. Reactions weren't searched for and no barrier was calculated, so a member with no remark on a lower product may be only metastable too. Members can also differ in their cell, as each one's coverage shows, and unlike surfaces in their slab's thickness and in how fully they're ended."], "members": [{"member": "Mo(110), with half a layer of O in threefold hollows (2×1)", "note": "0.9 per nm²; C bonded to the surface's Mo at 2.33 Å; the search also met a lower product of a reaction, at -2.30 eV in r²SCAN+rVV10; its class is unchecked against measurements", "r²SCAN+rVV10": -1.39, "rev-vdW-DF2": -1.18, "vdW-DF2": -0.77}, {"member": "Ru(0001), with a quarter layer of O in hcp hollows (2×2)", "note": "1.0 per nm²; C bonded to the surface's Ru at 2.15 Å; the search also met a lower product of a reaction, at -2.64 eV in r²SCAN+rVV10; its class is unchecked against measurements", "r²SCAN+rVV10": -1.74, "rev-vdW-DF2": -1.51, "vdW-DF2": -0.93}, {"member": "W(110), with half a layer of O in threefold hollows (2×1)", "note": "0.9 per nm²; C bonded to the surface's W at 2.31 Å; the search also met a lower product of a reaction, at -2.17 eV in r²SCAN+rVV10; its class is unchecked against measurements", "r²SCAN+rVV10": -1.35, "rev-vdW-DF2": -1.12, "vdW-DF2": -0.57}], "agreement": {"margin": 0.05, "all methods": {"on_each_member's_sign": {"agree": 3, "disagree": 0}, "on_each_pair's_order": {"agree": 2, "disagree": 0, "too_close_to_tell": 1}}, "rev-vdW-DF2 against r²SCAN+rVV10": {"on_each_member's_sign": {"agree": 3, "disagree": 0}, "on_each_pair's_order": {"agree": 2, "disagree": 0, "too_close_to_tell": 1}, "mean_difference": 0.223, "mean_absolute_difference_as_percent_of_the_mean_size": 15.0, "mean_absolute_difference_in_changes_between_members_as_percent_of_their_mean_size": 5.1}, "vdW-DF2 against r²SCAN+rVV10": {"on_each_member's_sign": {"agree": 3, "disagree": 0}, "on_each_pair's_order": {"agree": 2, "disagree": 0, "too_close_to_tell": 1}, "mean_difference": 0.737, "mean_absolute_difference_as_percent_of_the_mean_size": 49.3, "mean_absolute_difference_in_changes_between_members_as_percent_of_their_mean_size": 48.7}}}]}